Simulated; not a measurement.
{"reaction": "PtHCl(CO)2 + H2 → PtH2(CO)2 + HCl", "what": "Hydrogenolysis in the gas: one H of H2 takes the place of Cl on Pt, and that leaves with the other.", "about": "One reaction of two uncharged molecules in the gas. The first is a precursor for atomic layer or chemical vapour deposition, a fragment of one or the product of its earlier exchanges, and the other a co-reactant, etchant, by-product or radical that it may meet. Such reactions run where doses overlap, and are only analogues of those on a surface. The reaction was listed by rule, so the same pair may react faster in another way, and its molecules may never have been made. Each is taken as a monomer, though some, such as BH3 and many of Al's, dimerise. Formulas show which atoms are joined, and no multiple bonds.", "method": {"program": "PySCF 2.15.1, in Gaussian basis sets with density fitting. Elements beyond Kr have scalar-relativistic core potentials, and lighter ones no relativity.", "search": "The learned potential OrbMol-v2 searched each molecule's shapes, conformers and spins. It sought the path from random guesses with the bonds half made, and by drawing the free molecules together, and followed each saddle down on both sides. Isomers of one complex are taken to interconvert freely.", "structures": "The lowest few forms of each molecule and the lowest path's saddles were relaxed in ωB97X-D3(BJ), in def2-TZVP with def2-SVP on C and H. So were that path's intermediates, and the reactants' complex and the deepest one where the potential binds them by over 34 kJ/mol, in one whole spin. That functional also gave the harmonic vibrations (by finite differences), the dipoles, the Mayer bond orders and the Hirshfeld charges, whose free atoms are spherical, spin-restricted Hartree–Fock ones.", "energies": "Single points on those structures in def2-TZVPD, with no counterpoise correction. ωB97M-V is the main method, and each molecule has the spin that is lowest in it. Open shells are unrestricted, and so is a singlet saddle, pair's complex or molecule with a partly filled d shell, where ωB97X-D3(BJ) finds that lower. Those states were tested for stability only in that functional, from which the others start. The d⁰ molecules of Cr, Ru and Os were tested too, unless a doubt says otherwise, but are taken as open shells only where all four functionals prefer that by 8 kJ/mol or more, since exact exchange favours it. Other singlet molecules are restricted and untested. r²SCAN has no exact exchange, and usually puts barriers too low. Spin–orbit coupling is left out, but for the levels of free O, OH and halogen atoms, which are from separate first-order PBE0 runs in our DFT code.", "CCSD(T)": "On restricted Hartree–Fock orbitals with a frozen core, in def2-TZVPP, plus MP2's change on going to def2-QZVPP. It isn't extrapolated to a complete basis. Transition metals' outer s and p shells, and the d shells of Ga to Br and In to I, are correlated in these valence bases with no counterpoise correction, which overbinds their saddles and complexes (by up to 26 kJ/mol, or 39%, in a few tests in MP2).", "thermal_terms": "Ideal gases at 1 bar, of rigid rotors with unscaled harmonic vibrations, each in one conformer. The entropy of modes under about 100 cm⁻¹ is damped by Grimme's formula. All the methods share these terms.", "rates": "Transition-state theory from the free reactants over each saddle, with Eckart's tunnelling. That is in series with their meeting, as hard spheres 5 Å across, and with the products' parting, by detailed balance with such a meeting (or for a single product, with its falling apart at kT/h). They're forward rates, in the limit of high pressure, with any complex in a steady state. An error of 10 kJ/mol changes one eightfold at 300 °C. The shared entropies' error can be tenfold too, and isn't in the spread."}, "known_errors": ["Against measurements on small molecules, ωB97M-V missed three of our five marks. Its reaction enthalpies are off by 7 kJ/mol on average (8%) in 27 cases with no transition metal, which passed, and by 20 (24%) in 14 with one, which missed. Its 16 rates of abstraction are off threefold on average, which passed. Its 12 other rates are off twentyfold, and their changes between like cases by 106%, which missed. The worst are its only two of transition metals: Ti(NMe2)4 with NH3 is ten million times too slow, for no known reason, and Fe(CO)4 with H2, which changes spin, 20,000 times too fast. Its 20 activation energies are off by 7 kJ/mol (42%), which missed. In that order CCSD(T), which lacks that Ti case, is off by 6%, 16%, elevenfold, eightfold and 21%. Four more cases have no calculated rate. Nearly all the rates are of silanes and germanes, and none is of Mo, W, Ru, Rh or Ir, nor of an exchange between centres, a silylation, an addition to an oxo or a transfer of O.", "In 47 random cases with a rate, most of them small, a separate search from other random starts gave one over ten times higher in 1 (2%), by 300,000 times, and over ten times lower in 2.", "DFT refines only the potential's lowest saddle for a stage, unless that fails. "], "molecules": {"PtHCl(CO)2": {"spin": "singlet", "reacting_bonds": ["Pt–Cl 2.29 Å, order 0.80"], "charges_e": ["Pt +0.22"], "dipole_D": 4.23, "symmetry_number": 1}, "H2": {"spin": "singlet", "reacting_bonds": ["H–H 0.76 Å, order 1.00"], "dipole_D": 0.0, "symmetry_number": 2}, "PtH2(CO)2": {"spin": "singlet", "reacting_bonds": ["Pt–H 1.60 Å, order 0.85"], "charges_e": ["Pt +0.11"], "dipole_D": 2.02, "symmetry_number": 2}, "HCl": {"spin": "singlet", "reacting_bonds": ["H–Cl 1.28 Å, order 0.99"], "dipole_D": 1.26, "symmetry_number": 1}}, "reaction_enthalpy_at_298_K_kJ_mol": {"ωB97M-V": 29.4, "PW6B95-D3(BJ)": 35.7, "PBE0-D3(BJ)": 30.0, "r²SCAN-D4": 36.9, "CCSD(T)": 32.6, "range": "7.5 kJ/mol, 23% of their mean size", "signs": "agree"}, "of_which_zero_point_kJ_mol": 6.3, "reaction_entropy_at_298_K_J_mol_K": 21.4, "ωB97M-V_reaction_free_energy_at_1_bar_kJ_mol": {"100 °C": 21.1, "200 °C": 18.8, "300 °C": 16.6, "400 °C": 14.5}, "paths": [{"whole_spin": "singlet", "tries": 216, "path": "The lowest found. A lower one may exist.", "stages": [{"saddle_between": "the reactants' complex and the products' complex, by descents in DFT", "imaginary_mode_cm-1": "713i", "enthalpy_over_the_free_reactants_at_298_K_kJ_mol": {"ωB97M-V": 126.8, "PW6B95-D3(BJ)": 127.3, "PBE0-D3(BJ)": 113.9, "r²SCAN-D4": 113.5, "CCSD(T)": 125.9, "range": "13.8 kJ/mol, 11% of their mean size", "signs": "agree"}, "of_which_zero_point_kJ_mol": 9.9, "entropy_at_298_K_J_mol_K": -115.0, "parting": ["Pt–Cl 2.71 Å, order 0.33", "H–H 0.95 Å, order 0.43"], "forming": ["Pt–H 1.77 Å, order 0.45", "H–Cl 1.80 Å, order 0.26"], "other_bonds_between_the_two": ["Pt–H 1.84 Å, order 0.26"], "charge_on_the_first_reactants_atoms_e": -0.04, "structure_Å": "Pt 0.00 0.00 0.00; C -1.70 -0.61 -0.95; O -2.62 -1.00 -1.47; C -0.75 0.90 1.45; O -1.18 1.49 2.33; Cl 0.82 -2.55 -0.41; H 1.35 0.47 0.66; H 0.95 -0.03 -1.49; H 1.00 -0.94 -1.21"}]}], "rates": {"°C": [100, 200, 300, 400], "log10_rate_constant_cm3_per_molecule_and_s": {"ωB97M-V": [-30.1, -26.3, -23.8, -22.0], "PW6B95-D3(BJ)": [-30.1, -26.3, -23.8, -22.0], "PBE0-D3(BJ)": [-28.2, -24.8, -22.6, -21.0], "r²SCAN-D4": [-28.2, -24.8, -22.5, -21.0], "CCSD(T)": [-29.9, -26.1, -23.7, -21.9], "range": [1.9, 1.5, 1.3, 1.0]}, "ωB97M-V_log10_chance_per_collision": [-21.3, -17.5, -15.0, -13.3], "ωB97M-V_limited_at_300_°C_by": "a saddle", "ωB97M-V_tunnelling_factor_at_the_highest_saddle": [1.4, 1.2, 1.2, 1.1]}, "run_times": ["search over shapes, conformers and spins, with the learned potential OrbMol-v2, 4 runs (2 to 7 atoms): 10 to 26 s each on 4 vCPUs (AMD EPYC, Intel Xeon).", "ωB97X-D3(BJ) relaxations and vibrations, and single points in four functionals, in PySCF, 2 runs (7 atoms): 973 to 1,586 s each on 16 vCPUs (AMD EPYC).", "ωB97X-D3(BJ) relaxations and vibrations, and single points in four functionals, in PySCF, 2 runs (2 atoms): 8 s each on 4 vCPUs (AMD EPYC).", "search for a reaction's path, with the learned potential OrbMol-v2, 2 runs (9 atoms): 138 to 414 s each on 16 vCPUs (AMD EPYC).", "ωB97X-D3(BJ) saddle search and vibrations, and single points in four functionals, in PySCF (9 atoms): 992 s on 8 vCPUs (Intel Xeon).", "CCSD(T) in a triple-zeta basis, and MP2 in that and a quadruple-zeta one, in PySCF (9 atoms): 715 s on 16 vCPUs (Intel Xeon).", "CCSD(T) in a triple-zeta basis, and MP2 in that and a quadruple-zeta one, in PySCF, 2 runs (7 atoms): 341 to 434 s each on 8 vCPUs (AMD EPYC).", "CCSD(T) in a triple-zeta basis, and MP2 in that and a quadruple-zeta one, in PySCF, 2 runs (2 atoms): 4 s each on 4 vCPUs (AMD EPYC)."]}